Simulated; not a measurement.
{"series": "Pairs of an interstitial H with a defect on a site of Zr in polar Hf0.5Zr0.5O2 with its cations ordered, at the charge 0", "what_changes": "the partner", "about": "These values are gathered from the members' own records, and the series may have further members that aren't given here. A pair of members is compared in the methods that have both. The methods disagree on it if two put it in opposite orders, each by more than any stated margin, and it's otherwise too close to tell if one is within that margin. Signs are counted likewise. A percentage is null where the mean size is within the margin. Agreement between methods doesn't show that they're right.", "quantities": [{"quantity": "the relaxation volume, in Å³", "methods_and_checks": ["Plane-wave PAW DFT, from supercells' stresses, with each method on its own lattice. Against measurements, and as a share of their mean size, HSE06 missed the volumes of 12 dopants in Si, Ge, GaAs and diamond by 20% on average, the pressure shifts of 16 levels in Si, Ge, GaAs and InP by 19%, and the traceless dipoles of 6 defects in Si and diamond by 26%, with every clear sign right. Most of those levels' shifts are largely the band's own. No other host was checked, and so no oxide or nitride."], "members": [{"member": "Al on a site of Zr", "HSE06": -0.9, "DD-r²SCAN": -1.4, "r²SCAN": -1.2}, {"member": "La on a site of Zr", "HSE06": 14.5, "DD-r²SCAN": 14.3, "r²SCAN": 14.4}, {"member": "Y on a site of Zr", "HSE06": 7.6, "DD-r²SCAN": 7.4, "r²SCAN": 7.5}], "agreement": {"margin": 0.7, "all methods": {"on_each_member's_sign": {"agree": 3, "disagree": 0}, "on_each_pair's_order": {"agree": 3, "disagree": 0}}, "DD-r²SCAN against HSE06": {"on_each_member's_sign": {"agree": 3, "disagree": 0}, "on_each_pair's_order": {"agree": 3, "disagree": 0}, "mean_difference": -0.3, "mean_absolute_difference_as_percent_of_the_mean_size": 3.9, "mean_absolute_difference_in_changes_between_members_as_percent_of_their_mean_size": 1.9}, "r²SCAN against HSE06": {"on_each_member's_sign": {"agree": 3, "disagree": 0}, "on_each_pair's_order": {"agree": 3, "disagree": 0}, "mean_difference": -0.167, "mean_absolute_difference_as_percent_of_the_mean_size": 2.2, "mean_absolute_difference_in_changes_between_members_as_percent_of_their_mean_size": 1.3}}}]}